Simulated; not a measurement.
{"material": "C2/m Zn₂V₂O₇(021) on P-1 In₄Sn₃O₁₂(100)", "family": "junctions of semiconductors and insulators", "design": {"substrate": "In4Sn3O12", "film": "Zn2V2O7", "fit": 1}, "method": "One abrupt interface between two stoichiometric slabs in vacuum, at 0 K, with the film strained to the substrate. Indices are on the axes of each space group's standard setting. Each crystal was relaxed beforehand in r²SCAN+rVV10 in VASP. The learned potential PET-MAD ranked its faces and endings, and with D3 chose the arrangement, and but for magnetic metals and some other magnets set the film's thinning and inner displacements and each slab's far face, which DFT holds as they are. r²SCAN+rVV10 in our DFT code (PAW, 480 eV, dipole correction) relaxed up to 6 Å on each side of the interface, and the same atoms of each slab alone, for up to three pairs of endings. The values are those of the pair with the highest work of separation less the cost of its two cuts, which is the potential's less what the bare slabs gain in DFT. Band edges are those of the unstrained bulk crystals in HSE06, plus any spin–orbit shift from r²SCAN in VASP, lined up by the atoms' potentials in each slab's middle, and followed to the interface along any field there.", "check_against_measurements": {"summary": "The valence offsets were compared with published measurements on 103 pairs, whatever face was measured, and the conduction offsets on 40, many of them derived from measured gaps. They were 0.91 and 0.93 eV off (root mean square). Half of the valence offsets were within 0.38 eV, but 19 missed by over 1 eV, and the worst by 3.9 eV. Sorted afterwards, those with a face that is said to be made neutral by a partly filled plane, or with a warning of a field, did no better than predicting no change, and those with a gap of over 6 eV were about 1.2 eV off. The work and the dipole are unchecked. About a fifth of the library was added after this comparison: most of its magnets, ordered alloys and semimetals, every crystal of over 24 atoms, and those with Pr, Nd or a noble gas.", "properties": {"valence offset": {"bar": "missed, with a mean error in a change of 0.92 eV, against a bar of 0.35 and 1.76 for predicting no change", "least_change_taken_as_resolved": "0.95 eV"}, "conduction offset": {"bar": "missed, with a mean error in a change of 0.70 eV, against a bar of 0.35 and 1.42 for predicting no change", "least_change_taken_as_resolved": "0.95 eV"}}}, "warnings": ["Only those faces of In₄Sn₃O₁₂ that have small cells were tried, so it may have one of lower energy.", "In₄Sn₃O₁₂ is an ordered cell, which stands for a crystal whose mixed atoms are usually disordered.", "Nothing tests how far the two crystals would react in time, or whether this interface could be grown. Other faces, endings or oxygen contents can give very different values."], "caution": "Some of these results are doubtful; see the notes after them.", "substrate": {"formula": "In4Sn3O12", "space_group": "P-1", "lattice_lengths_A": [6.178, 6.266, 12.492], "face": "(100)", "cells_in_the_ending": 1, "outer_planes_before_relaxing": "InSnO₄, In₂O₂ at 0.7 Å, SnO₂ at 1.5 Å, InO at 1.9 Å", "on_the_relaxed_bare_face": "each element's outermost atom lies at a depth of 0.0 Å for O, 0.4 Å for In and 0.5 Å for Sn", "hse06_gap_eV": 2.78, "r2scan_rvv10_gap_without_spin_orbit_coupling_eV": 1.78, "spin_orbit_coupling_included": true, "bare_ionisation_energy_eV": 7.98, "bare_electron_affinity_eV": 5.2}, "film": {"formula": "Zn2V2O7", "space_group": "C2/m", "lattice_lengths_A": [6.448, 8.465, 4.968], "face": "(021)", "cells_in_the_ending": 1, "outer_planes_before_relaxing": "O, O at 1.3 Å, ZnVO at 1.7 Å, O₂ at 2.1 Å", "on_the_relaxed_bare_face": "each element's outermost atom lies at a depth of 0.0 Å for O, 1.4 Å for V and 1.7 Å for Zn", "note": "The lattice lengths are the unstrained crystal's, and the bare levels the strained film's.", "hse06_gap_eV": 3.45, "r2scan_rvv10_gap_without_spin_orbit_coupling_eV": 2.27, "spin_orbit_coupling_included": true, "bare_ionisation_energy_eV": 9.02, "bare_electron_affinity_eV": 5.56}, "fit": "2 cells of Zn₂V₂O₇(021) on 1 of In₄Sn₃O₁₂(100), with [100] along [010], in 77.2 Å² and 284 atoms; the film is strained by −2.1% and −4.6% in the plane and +3.8% along its normal", "values": {"valence_offset_eV": -0.03, "conduction_offset_eV": 0.64, "work_of_separation_J_per_m2": 1.08, "shortest_distance_across_A": 1.91, "interface_dipole_eV": 1.01, "alignment": "between types I and II, as the two valence edges are nearly level"}, "standard_errors": {}, "definitions": {"valence_offset_eV": "The film's valence edge less the substrate's.", "conduction_offset_eV": "The film's conduction edge less the substrate's.", "work_of_separation_J_per_m2": "The energy to part the interface into two relaxed slabs, with the film still strained.", "shortest_distance_across_A": "The shortest distance between an atom of the substrate and one of the film.", "interface_dipole_eV": "How far joining raises the film's levels against the substrate's, from where a common vacuum level puts them."}, "search": ["the learned potential PET-MAD, with D3's dispersion, relaxed 32 placings, and has a work of separation of 1.00 J/m² for this one", "In₄Sn₃O₁₂ ends, before relaxing and in one cell of its face, in InSnO₄, In₂O₂ at 0.7 Å, SnO₂ at 1.5 Å, InO at 1.9 Å", "Zn₂V₂O₇ ends, before relaxing and in one cell of its face, in O, O at 1.3 Å, ZnVO at 1.7 Å, O₂ at 2.1 Å"], "other_endings": [], "bonding": "shortest distance across 1.91 Å (Zn–O, the film's atom first); contacts within 1.17 times their covalent radii and 0.7 Å of both atoms' shortest: Zn–O 3.9 per nm² at 1.91–2.14 Å, V–O 2.6 per nm² at 2.10–2.31 Å, O–In 5.2 per nm² at 2.21–2.27 Å, O–Sn 1.3 per nm² at 2.34 Å", "structure": {"cell_A": [[6.266, 0.0, 0.0], [-2.047, 12.323, 0.0], [0.0, 0.0, 57.6]], "symbols": "O O O O Sn In O O In In O O Sn In O O O O Sn Sn O O O O In Sn O O In In O O In Sn O O O O O O O O Sn In O O In In O O Sn In O O O O Sn Sn O O O O In Sn O O In In O O In Sn O O O O O O O O Sn In O O In In O O Sn In O O O O Sn Sn O O O O In Sn O O In In O O In Sn O O O O O O O O Sn In O O In In O O Sn In O O O O Sn Sn O O O O In Sn O O In In O O In Sn O O O O O O Zn V O O O V Zn O O O O Zn V O O O V Zn O O O O Zn V O O O V Zn O O O O Zn V O O O V Zn O O O O Zn V O O O V Zn O O O O Zn V O O O V Zn O O O O Zn V O O O V Zn O O O O Zn V O O O V Zn O O O O Zn V O O O V Zn O O O O Zn V O O O V Zn O O O O Zn V O O O V Zn O O O O Zn V O O O V Zn O O", "substrate_atoms": 152, "positions_from_the_learned_potential_A": [[3.67, 9.64, 7.17], [0.95, 8.27, 7.08], [2.18, 2.0, 7.17], [4.71, 3.44, 7.24], [-0.74, 9.04, 7.57], [0.42, 2.89, 7.48], [0.59, 5.06, 7.77], [-0.46, 11.16, 7.73], [3.73, 11.54, 8.09], [4.78, 5.36, 8.11], [4.37, 7.37, 8.33], [5.34, 1.2, 8.47], [3.49, 2.38, 8.6], [2.38, 8.5, 8.59], [3.14, 4.43, 9.11], [2.17, 10.65, 9.2], [-0.28, 9.27, 9.55], [0.87, 2.99, 9.59], [0.28, 11.24, 9.65], [1.27, 5.02, 9.69], [2.75, 0.88, 9.86], [1.62, 7.01, 9.97], [-0.71, 5.52, 10.21], [-1.67, 11.81, 10.17], [-1.08, 7.62, 10.54], [-0.09, 1.5, 10.53], [4.46, 2.65, 10.58], [3.34, 8.74, 10.71], [3.12, 10.68, 11.45], [4.15, 4.54, 11.53], [0.93, 11.01, 11.59], [2.02, 4.93, 11.58], [3.16, 1.24, 11.97], [2.18, 7.42, 11.99], [5.12, 0.47, 12.06], [1.1, 1.91, 12.13], [0.2, 8.1, 12.15], [4.07, 6.65, 12.18], [-1.62, 10.74, 13.07], [2.26, 9.26, 13.14], [3.39, 3.13, 13.16], [-0.63, 4.59, 13.19], [0.26, 9.95, 13.24], [1.32, 3.82, 13.26], [2.5, 0.22, 13.71], [1.54, 6.44, 13.71], [0.35, 0.5, 13.73], [-0.67, 6.66, 13.83], [-0.95, 8.62, 14.49], [-0.01, 2.4, 14.6], [4.53, 3.6, 14.77], [3.45, 9.77, 14.79], [4.11, 5.63, 15.06], [3.18, 11.92, 15.12], [0.84, 10.4, 15.21], [1.84, 4.17, 15.34], [3.28, 0.08, 15.58], [2.22, 6.19, 15.65], [3.66, 2.1, 15.89], [2.61, 8.19, 16.02], [0.27, 6.67, 16.11], [1.39, 0.65, 16.17], [0.0, 8.82, 16.44], [0.97, 2.67, 16.46], [5.51, 3.88, 16.63], [4.4, 9.98, 16.74], [4.12, 11.94, 17.4], [5.15, 5.78, 17.5], [1.92, 12.16, 17.52], [3.0, 6.05, 17.52], [4.18, 2.46, 17.97], [3.2, 8.65, 17.99], [-0.14, 1.69, 18.04], [2.11, 3.15, 18.07], [1.19, 9.34, 18.09], [-1.2, 7.86, 18.16], [-0.62, 11.95, 19.05], [3.26, 10.47, 19.12], [4.39, 4.34, 19.14], [0.37, 5.8, 19.17], [1.25, 11.16, 19.21], [2.32, 5.03, 19.23], [2.53, 7.65, 19.69], [3.5, 1.43, 19.69], [1.34, 1.71, 19.71], [0.33, 7.87, 19.81], [0.05, 9.82, 20.46], [0.99, 3.61, 20.58], [-0.74, 4.81, 20.75], [-1.82, 10.98, 20.77], [5.11, 6.84, 21.04], [-0.04, 0.81, 21.1], [1.84, 11.61, 21.18], [2.84, 5.38, 21.32], [4.28, 1.29, 21.56], [3.21, 7.4, 21.62], [4.65, 3.31, 21.86], [3.61, 9.4, 22.0], [1.27, 7.88, 22.08], [2.39, 1.86, 22.14], [1.0, 10.03, 22.41], [1.97, 3.88, 22.43], [0.24, 5.08, 22.61], [-0.87, 11.19, 22.72], [0.9, 0.83, 23.37], [-0.12, 6.99, 23.47], [4.96, 1.04, 23.5], [3.99, 7.26, 23.5], [5.17, 3.67, 23.95], [4.19, 9.86, 23.97], [0.86, 2.9, 24.01], [3.1, 4.36, 24.04], [2.19, 10.55, 24.06], [-0.2, 9.07, 24.13], [2.44, 0.84, 24.99], [4.26, 11.7, 25.04], [-0.89, 5.59, 25.14], [1.36, 7.02, 25.19], [4.31, 0.04, 25.18], [3.33, 6.27, 25.25], [3.54, 8.79, 25.67], [4.49, 2.62, 25.62], [2.35, 2.96, 25.66], [1.33, 9.09, 25.79], [1.11, 11.04, 26.43], [2.06, 4.86, 26.62], [0.29, 6.0, 26.75], [-0.72, 12.19, 26.6], [-0.14, 8.02, 27.13], [0.98, 2.0, 27.01], [4.83, 0.52, 27.17], [3.8, 6.63, 27.45], [5.27, 2.48, 27.47], [4.18, 8.64, 27.64], [-0.6, 4.46, 27.73], [4.49, 10.71, 27.71], [2.24, 9.15, 28.07], [3.39, 3.07, 28.09], [2.13, 11.29, 28.49], [3.01, 5.1, 28.55], [1.11, 6.18, 28.72], [2.25, 0.05, 28.55], [1.9, 2.01, 29.15], [0.8, 8.25, 29.35], [-0.29, 2.33, 29.39], [-1.27, 8.89, 29.5], [-0.01, 4.58, 29.84], [-1.05, 11.03, 29.6], [1.98, 3.93, 30.1], [4.3, 5.14, 30.11], [3.41, 11.65, 30.2], [0.79, 10.41, 30.13], [4.82, 8.55, 50.52], [0.76, 7.46, 49.2], [0.49, 5.53, 48.82], [-1.15, 7.98, 49.08], [0.01, 3.75, 49.23], [3.39, 7.8, 48.31], [4.95, 6.12, 48.98], [1.89, 8.53, 48.34], [3.67, 5.09, 48.15], [3.49, 3.17, 48.02], [1.85, 5.48, 47.46], [1.59, 8.78, 46.64], [3.94, 5.05, 46.08], [3.91, 3.02, 45.94], [1.8, 5.45, 45.71], [4.67, 7.79, 45.59], [0.13, 5.87, 45.46], [1.85, 3.95, 45.04], [4.74, 6.22, 45.03], [2.65, 8.64, 44.97], [2.55, 6.64, 44.67], [4.95, 3.02, 44.17], [4.68, 6.06, 43.33], [2.89, 8.57, 42.84], [2.77, 6.57, 42.54], [0.72, 9.0, 42.46], [1.48, 5.1, 42.35], [3.22, 3.19, 42.1], [0.8, 7.45, 41.86], [1.55, 3.54, 41.74], [-0.5, 5.98, 41.66], [-0.61, 3.98, 41.37], [3.87, 6.5, 40.87], [1.48, 3.37, 40.03], [-0.3, 5.89, 39.53], [-0.42, 3.89, 39.24], [3.79, 6.32, 39.16], [0.4, 8.58, 39.04], [2.13, 6.67, 38.8], [3.87, 4.77, 38.56], [0.47, 7.02, 38.44], [2.57, 3.3, 38.36], [4.57, 7.46, 38.07], [0.67, 3.82, 37.57], [0.39, 6.85, 36.73], [2.77, 3.27, 36.22], [4.82, 7.34, 35.89], [0.58, 3.58, 35.89], [3.51, 5.82, 35.56], [5.22, 3.95, 35.39], [2.98, 8.2, 35.4], [3.55, 4.25, 34.96], [1.63, 6.72, 35.12], [1.35, 4.66, 34.71], [-0.23, 7.2, 34.32], [3.39, 4.24, 33.22], [1.92, 6.83, 33.11], [1.22, 3.93, 32.86], [-0.1, 6.95, 32.62], [-0.19, 2.94, 31.86], [4.42, 7.11, 32.32], [0.22, 5.4, 31.93], [2.87, 7.74, 32.02], [3.69, 3.83, 31.35], [0.37, 8.22, 31.6], [2.57, 7.44, 30.42], [2.71, 2.38, 50.52], [4.92, 1.29, 49.2], [2.59, 11.69, 48.82], [3.0, 1.82, 49.08], [2.12, 9.91, 49.23], [1.28, 1.64, 48.31], [0.79, 12.29, 48.98], [-0.22, 2.37, 48.34], [-0.48, 11.25, 48.15], [-0.67, 9.33, 48.02], [3.96, 11.64, 47.46], [5.74, 2.62, 46.64], [-0.22, 11.22, 46.08], [-0.25, 9.18, 45.94], [3.91, 11.61, 45.71], [2.56, 1.63, 45.59], [2.24, 12.03, 45.46], [3.96, 10.11, 45.04], [2.63, 0.06, 45.03], [0.54, 2.48, 44.97], [0.44, 0.48, 44.67], [0.8, 9.18, 44.17], [0.52, 12.22, 43.33], [0.78, 2.41, 42.84], [0.66, 0.41, 42.54], [4.88, 2.84, 42.46], [3.59, 11.26, 42.35], [-0.94, 9.35, 42.1], [4.95, 1.29, 41.86], [3.66, 9.71, 41.74], [1.61, 12.14, 41.66], [1.5, 10.14, 41.37], [1.76, 0.34, 40.87], [3.59, 9.53, 40.03], [1.8, 12.05, 39.53], [1.69, 10.05, 39.24], [1.68, 0.16, 39.16], [4.55, 2.41, 39.04], [0.02, 0.51, 38.8], [-0.29, 10.93, 38.56], [4.62, 0.86, 38.44], [4.68, 9.46, 38.36], [2.46, 1.29, 38.07], [2.78, 9.98, 37.57], [4.55, 0.69, 36.73], [-1.29, 9.43, 36.25], [2.74, 1.27, 35.93], [2.78, 9.8, 35.87], [-0.39, 12.02, 35.53], [1.14, 9.93, 35.32], [0.65, 1.96, 35.5], [-0.52, 10.45, 35.06], [5.59, 0.7, 34.94], [3.53, 11.04, 34.85], [3.99, 1.68, 34.37], [-0.8, 10.14, 33.36], [5.66, 0.49, 32.73], [3.73, 10.93, 32.77], [3.28, 1.23, 32.82], [2.68, 9.44, 32.38], [1.85, 2.02, 33.04], [1.07, 11.9, 32.83], [5.91, 1.38, 31.25], [0.81, 10.15, 32.08], [3.89, 1.83, 31.2], [1.19, 0.75, 30.82]], "relaxed_positions_A": [[3.67, 9.64, 7.17], [0.95, 8.27, 7.08], [2.18, 2.0, 7.17], [4.71, 3.44, 7.24], [-0.74, 9.04, 7.57], [0.42, 2.89, 7.48], [0.59, 5.06, 7.77], [-0.46, 11.16, 7.73], [3.73, 11.54, 8.09], [4.78, 5.36, 8.11], [4.37, 7.37, 8.33], [5.34, 1.2, 8.47], [3.49, 2.38, 8.6], [2.38, 8.5, 8.59], [3.14, 4.43, 9.11], [2.17, 10.65, 9.2], [-0.28, 9.27, 9.55], [0.87, 2.99, 9.59], [0.28, 11.24, 9.65], [1.27, 5.02, 9.69], [2.75, 0.88, 9.86], [1.62, 7.01, 9.97], [-0.71, 5.52, 10.21], [-1.67, 11.81, 10.17], [-1.08, 7.62, 10.54], [-0.09, 1.5, 10.53], [4.46, 2.65, 10.58], [3.34, 8.74, 10.71], [3.12, 10.68, 11.45], [4.15, 4.54, 11.53], [0.93, 11.01, 11.59], [2.02, 4.93, 11.58], [3.16, 1.24, 11.97], [2.18, 7.42, 11.99], [5.12, 0.47, 12.06], [1.1, 1.91, 12.13], [0.2, 8.1, 12.15], [4.07, 6.65, 12.18], [-1.62, 10.74, 13.07], [2.26, 9.26, 13.14], [3.39, 3.13, 13.16], [-0.63, 4.59, 13.19], [0.26, 9.95, 13.24], [1.32, 3.82, 13.26], [2.5, 0.22, 13.71], [1.54, 6.44, 13.71], [0.35, 0.5, 13.73], [-0.67, 6.66, 13.83], [-0.95, 8.62, 14.49], [-0.01, 2.4, 14.6], [4.53, 3.6, 14.77], [3.45, 9.77, 14.79], [4.11, 5.63, 15.06], [3.18, 11.92, 15.12], [0.84, 10.4, 15.21], [1.84, 4.17, 15.34], [3.28, 0.08, 15.58], [2.22, 6.19, 15.65], [3.66, 2.1, 15.89], [2.61, 8.19, 16.02], [0.27, 6.67, 16.11], [1.39, 0.65, 16.17], [0.0, 8.82, 16.44], [0.97, 2.67, 16.46], [5.51, 3.88, 16.63], [4.4, 9.98, 16.74], [4.12, 11.94, 17.4], [5.15, 5.78, 17.5], [1.92, 12.16, 17.52], [3.0, 6.05, 17.52], [4.18, 2.46, 17.97], [3.2, 8.65, 17.99], [-0.14, 1.69, 18.04], [2.11, 3.15, 18.07], [1.19, 9.34, 18.09], [-1.2, 7.86, 18.16], [-0.62, 11.95, 19.05], [3.26, 10.47, 19.12], [4.39, 4.34, 19.14], [0.37, 5.8, 19.17], [1.25, 11.16, 19.21], [2.32, 5.03, 19.23], [2.53, 7.65, 19.69], [3.5, 1.43, 19.69], [1.34, 1.71, 19.71], [0.33, 7.87, 19.81], [0.05, 9.82, 20.46], [0.99, 3.61, 20.58], [-0.74, 4.81, 20.75], [-1.82, 10.98, 20.77], [5.11, 6.84, 21.04], [-0.04, 0.81, 21.1], [1.84, 11.61, 21.18], [2.84, 5.38, 21.32], [4.28, 1.29, 21.56], [3.21, 7.4, 21.62], [4.65, 3.31, 21.86], [3.61, 9.4, 22.0], [1.27, 7.88, 22.08], [2.39, 1.86, 22.14], [1.0, 10.03, 22.41], [1.97, 3.88, 22.43], [0.24, 5.08, 22.61], [-0.87, 11.19, 22.72], [0.9, 0.83, 23.37], [-0.12, 6.99, 23.47], [4.96, 1.04, 23.5], [3.99, 7.26, 23.5], [5.17, 3.67, 23.95], [4.19, 9.86, 23.97], [0.86, 2.9, 24.01], [3.1, 4.36, 24.04], [2.19, 10.55, 24.06], [-0.2, 9.07, 24.13], [2.46, 0.85, 24.97], [4.26, 11.69, 25.03], [-0.88, 5.58, 25.13], [1.37, 7.01, 25.18], [4.31, 0.04, 25.18], [3.34, 6.27, 25.26], [3.54, 8.79, 25.67], [4.49, 2.63, 25.62], [2.36, 2.96, 25.67], [1.32, 9.08, 25.8], [1.11, 11.03, 26.42], [2.06, 4.86, 26.61], [0.29, 6.0, 26.74], [-0.72, 12.21, 26.59], [-0.16, 8.02, 27.12], [0.98, 2.01, 27.0], [4.85, 0.53, 27.15], [3.79, 6.63, 27.45], [5.28, 2.49, 27.47], [4.17, 8.64, 27.64], [-0.61, 4.48, 27.72], [4.51, 10.7, 27.69], [2.23, 9.15, 28.06], [3.39, 3.07, 28.08], [2.11, 11.29, 28.47], [3.01, 5.1, 28.55], [1.1, 6.18, 28.71], [2.24, 0.06, 28.53], [1.93, 2.01, 29.18], [0.8, 8.25, 29.37], [-0.28, 2.34, 29.38], [-1.28, 8.89, 29.5], [-0.01, 4.58, 29.85], [-1.05, 11.04, 29.59], [1.97, 3.95, 30.1], [4.31, 5.13, 30.1], [3.4, 11.72, 30.1], [0.78, 10.41, 30.12], [4.83, 8.55, 50.53], [0.77, 7.46, 49.21], [0.49, 5.53, 48.83], [-1.14, 7.98, 49.1], [0.02, 3.75, 49.24], [3.4, 7.8, 48.32], [4.96, 6.13, 48.99], [1.9, 8.53, 48.35], [3.68, 5.09, 48.16], [3.5, 3.17, 48.04], [1.86, 5.48, 47.47], [1.59, 8.78, 46.65], [3.95, 5.06, 46.09], [3.91, 3.02, 45.95], [1.81, 5.45, 45.72], [4.68, 7.79, 45.6], [0.14, 5.87, 45.47], [1.85, 3.95, 45.05], [4.75, 6.22, 45.04], [2.66, 8.64, 44.98], [2.55, 6.64, 44.68], [4.96, 3.02, 44.19], [4.68, 6.06, 43.34], [2.9, 8.58, 42.85], [2.78, 6.57, 42.55], [0.73, 9.01, 42.47], [1.49, 5.1, 42.36], [3.23, 3.19, 42.11], [0.81, 7.45, 41.87], [1.56, 3.55, 41.75], [-0.49, 5.98, 41.67], [-0.6, 3.98, 41.38], [3.87, 6.5, 40.88], [1.49, 3.38, 40.04], [-0.3, 5.89, 39.55], [-0.42, 3.89, 39.25], [3.8, 6.32, 39.17], [0.41, 8.58, 39.06], [2.14, 6.67, 38.81], [3.88, 4.77, 38.57], [0.47, 7.03, 38.45], [2.58, 3.3, 38.37], [4.57, 7.46, 38.08], [0.68, 3.82, 37.58], [0.4, 6.85, 36.74], [2.77, 3.25, 36.23], [4.84, 7.33, 35.91], [0.58, 3.58, 35.9], [3.53, 5.81, 35.58], [5.22, 3.92, 35.38], [3.02, 8.19, 35.38], [3.55, 4.24, 34.98], [1.64, 6.73, 35.13], [1.35, 4.66, 34.73], [-0.22, 7.2, 34.32], [3.37, 4.21, 33.24], [1.92, 6.85, 33.11], [1.19, 3.91, 32.88], [-0.1, 6.94, 32.62], [-0.24, 2.93, 31.82], [4.42, 7.07, 32.33], [0.24, 5.39, 31.94], [2.89, 7.73, 32.01], [3.7, 3.83, 31.37], [0.36, 8.22, 31.6], [2.56, 7.41, 30.41], [2.72, 2.39, 50.53], [4.93, 1.3, 49.21], [2.6, 11.69, 48.83], [3.01, 1.82, 49.1], [2.13, 9.91, 49.24], [1.29, 1.64, 48.32], [0.8, 12.29, 48.99], [-0.21, 2.37, 48.35], [-0.47, 11.25, 48.16], [-0.66, 9.33, 48.04], [3.97, 11.65, 47.47], [5.75, 2.62, 46.65], [-0.21, 11.22, 46.09], [-0.24, 9.18, 45.95], [3.92, 11.62, 45.72], [2.57, 1.63, 45.6], [2.25, 12.03, 45.47], [3.96, 10.11, 45.05], [2.64, 0.06, 45.04], [0.55, 2.48, 44.98], [0.45, 0.48, 44.68], [0.8, 9.18, 44.19], [0.53, 12.22, 43.34], [0.79, 2.41, 42.85], [0.67, 0.41, 42.55], [4.89, 2.84, 42.47], [3.6, 11.26, 42.36], [-0.93, 9.36, 42.11], [4.96, 1.29, 41.87], [3.67, 9.71, 41.75], [1.62, 12.14, 41.67], [1.5, 10.14, 41.38], [1.76, 0.34, 40.88], [3.6, 9.54, 40.04], [1.81, 12.05, 39.55], [1.69, 10.05, 39.25], [1.69, 0.16, 39.17], [4.56, 2.42, 39.06], [0.03, 0.51, 38.81], [-0.28, 10.93, 38.57], [4.63, 0.86, 38.45], [4.69, 9.46, 38.37], [2.47, 1.3, 38.08], [2.79, 9.98, 37.58], [4.56, 0.69, 36.74], [-1.27, 9.42, 36.27], [2.74, 1.26, 35.95], [2.81, 9.79, 35.89], [-0.36, 12.0, 35.54], [1.16, 9.89, 35.32], [0.66, 1.95, 35.51], [-0.48, 10.42, 35.08], [5.57, 0.71, 34.96], [3.54, 11.05, 34.9], [3.97, 1.64, 34.35], [-0.8, 10.09, 33.39], [5.63, 0.45, 32.7], [3.75, 10.89, 32.85], [3.23, 1.21, 32.8], [2.69, 9.44, 32.33], [1.8, 2.01, 33.03], [1.01, 11.88, 32.81], [5.88, 1.36, 31.24], [0.81, 10.13, 32.09], [3.84, 1.81, 31.18], [1.18, 0.72, 30.81]], "largest_force_eV_per_A": 0.031}, "notes_on_the_results": {"warnings": ["The joined cell has rearranged, moving an atom of O in Zn₂V₂O₇ by 1.4 Å, and another search could end elsewhere."]}, "run_times": ["structure search with the learned potential PET-MAD and D3 (284 atoms): 1,198 s on 16 vCPUs (Intel Xeon).", "r²SCAN+rVV10 potentials and edges of a bulk crystal in our DFT code, 2 runs (11 to 38 atoms): 6 to 14 s each on 16 vCPUs (AMD EPYC).", "HSE06 band edges of a bulk crystal in our DFT code (38 atoms): 17 s on 60 vCPUs (AMD EPYC).", "HSE06 band edges of a bulk crystal in our DFT code (11 atoms): 8 s on 16 vCPUs (AMD EPYC).", "r²SCAN+rVV10 relaxation of a slab in our DFT code, 3 runs (132 to 284 atoms): 106 to 1,450 s each on 16 vCPUs (AMD EPYC, Intel Xeon).", "r²SCAN+rVV10 single point of a slab in our DFT code, 3 runs (132 to 284 atoms): 72 to 376 s each on 16 vCPUs (AMD EPYC, Intel Xeon)."]}